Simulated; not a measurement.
{"formula": "FrHgF3", "space_group": "Pm-3m", "property": "Bader charges", "method": {"name": "r²SCAN, with Bader's analysis of the density", "program": "our DFT code", "known_error": "In our tests on over 100 crystals, our DFT code's and VASP's mean charges of an element differed by 0.01 e in the median, and by about 0.3 e at most, in perchlorates, where our DFT code's match a calculation with all the electrons."}, "notes": ["A Bader charge is not an oxidation state: in a salt it's usually smaller, and in an alloy it also counts how the atoms share the space.", "Our own script averages the atoms' charges, and gives any maximum of the density on a bond between two like atoms of a non-metal or metalloid to those atoms.", "The values leave out spin–orbit coupling.", "The remaining notes are on the crystal's structure and ground state.", "Nearly all the compounds of Fr from which the hull is built are copies of like elements' compounds, so a missing competing phase is likelier than usual.", "The gap of a halide in r²SCAN is typically 25 to 35% too narrow, by our tests.", "With spin–orbit coupling a gap in r²SCAN is usually too narrow, so it needn't be nearer the real one than the gap without."], "structure": {"cell": {"a": 4.614}, "sites": [["Fr", "1a", 0, 0, 0], ["Hg", "1b", 0.5, 0.5, 0.5], ["F", "3c", 0, 0.5, 0.5]], "relaxed_in": "r²SCAN", "starting_structure": "a guess, made by putting other elements into another crystal's structure, with its cell estimated from like compounds, by learned potentials and a fit to DFT's volumes"}, "values": {"mean_charges_e": {"Fr": 0.94, "Hg": 1.31, "F": -0.75}, "mean_basin_volumes_Å3": {"Fr": 36.2, "Hg": 17.6, "F": 14.8}}, "ground_state": {"method": "r²SCAN", "program": "our DFT code", "energy_above_hull_meV_per_atom": 0, "magnetic_order": "none"}, "run_times": {"this_property": ["Our DFT code, r²SCAN single point with Bader charges (5 atoms, 500 k-points): 9 s on 4 vCPUs (Intel Xeon)."]}}